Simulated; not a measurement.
{"material": "I-42d AgGaS₂(110) on P2₁ AsS₂(100)", "family": "junctions of semiconductors and insulators", "design": {"substrate": "AsS2", "film": "AgGaS2", "fit": 1}, "method": "One abrupt interface between two stoichiometric slabs in vacuum, at 0 K, with the film strained to the substrate. Indices are on the axes of each space group's standard setting. Each crystal was relaxed beforehand in r²SCAN+rVV10 in VASP. The learned potential PET-MAD ranked its faces and endings, and with D3 chose the arrangement, and but for magnetic metals and some other magnets set the film's thinning and inner displacements and each slab's far face, which DFT holds as they are. r²SCAN+rVV10 in our DFT code (PAW, 480 eV, dipole correction) relaxed up to 6 Å on each side of the interface, and the same atoms of each slab alone, for up to three pairs of endings. The values are those of the pair with the highest work of separation less the cost of its two cuts, which is the potential's less what the bare slabs gain in DFT. Band edges are those of the unstrained bulk crystals in HSE06, plus any spin–orbit shift from r²SCAN in VASP, lined up by the atoms' potentials in each slab's middle, and followed to the interface along any field there.", "check_against_measurements": {"summary": "The valence offsets were compared with published measurements on 103 pairs, whatever face was measured, and the conduction offsets on 40, many of them derived from measured gaps. They were 0.91 and 0.93 eV off (root mean square). Half of the valence offsets were within 0.38 eV, but 19 missed by over 1 eV, and the worst by 3.9 eV. Sorted afterwards, those with a face that is said to be made neutral by a partly filled plane, or with a warning of a field, did no better than predicting no change, and those with a gap of over 6 eV were about 1.2 eV off. The work and the dipole are unchecked. About a fifth of the library was added after this comparison: most of its magnets, ordered alloys and semimetals, every crystal of over 24 atoms, and those with Pr, Nd or a noble gas.", "properties": {"valence offset": {"bar": "missed, with a mean error in a change of 0.92 eV, against a bar of 0.35 and 1.76 for predicting no change", "least_change_taken_as_resolved": "0.95 eV"}, "conduction offset": {"bar": "missed, with a mean error in a change of 0.70 eV, against a bar of 0.35 and 1.42 for predicting no change", "least_change_taken_as_resolved": "0.95 eV"}}}, "known_limit": "Our DFT code often warns that a k-mesh, which is shifted off Γ, lacks the crystal's symmetry. For 107 bulk crystals with that warning, the HSE06 gaps were within 0.1 eV of VASP's. Its effect on the slabs is untested.", "warnings": ["Nothing tests how far the two crystals would react in time, or whether this interface could be grown. Other faces, endings or oxygen contents can give very different values."], "caution": "Some of these results are doubtful; see the notes after them.", "substrate": {"formula": "AsS2", "space_group": "P2_1", "lattice_lengths_A": [7.142, 9.996, 7.942], "face": "(100)", "cells_in_the_ending": 1, "outer_planes_before_relaxing": "As, S₂ at 1.5 Å, S₂ at 1.9 Å, AsS₂ at 2.3 Å", "on_the_relaxed_bare_face": "each element's outermost atom lies at a depth of 0.0 Å for As and 0.8 Å for S", "hse06_gap_eV": 2.05, "r2scan_rvv10_gap_without_spin_orbit_coupling_eV": 1.44, "spin_orbit_coupling_included": true, "bare_ionisation_energy_eV": 5.92, "bare_electron_affinity_eV": 3.87}, "film": {"formula": "AgGaS2", "space_group": "I-42d", "lattice_lengths_A": [5.735, 5.735, 10.313], "face": "(110)", "cells_in_the_ending": 1, "outer_planes_before_relaxing": "AgGaS, S at 0.3 Å, AgGaS at 2.1 Å, S at 2.3 Å", "on_the_relaxed_bare_face": "each element's outermost atom lies at a depth of 0.0 Å for S, 1.1 Å for Ag and 1.1 Å for Ga", "note": "The lattice lengths are the unstrained crystal's, and the bare levels the strained film's.", "hse06_gap_eV": 2.27, "r2scan_rvv10_gap_without_spin_orbit_coupling_eV": 1.56, "spin_orbit_coupling_included": true, "bare_ionisation_energy_eV": 6.49, "bare_electron_affinity_eV": 4.22}, "fit": "2 cells of AgGaS₂(110) on 1 of AsS₂(100), with [1-10] along [001], in 79.4 Å² and 184 atoms; the film is strained by −2.1% and −3.1% in the plane and +2.8% along its normal", "values": {"valence_offset_eV": -0.1, "conduction_offset_eV": 0.12, "work_of_separation_J_per_m2": 0.42, "shortest_distance_across_A": 2.27, "interface_dipole_eV": 0.47, "alignment": "between types I and II, as the two valence edges are nearly level"}, "standard_errors": {}, "definitions": {"valence_offset_eV": "The film's valence edge less the substrate's.", "conduction_offset_eV": "The film's conduction edge less the substrate's.", "work_of_separation_J_per_m2": "The energy to part the interface into two relaxed slabs, with the film still strained.", "shortest_distance_across_A": "The shortest distance between an atom of the substrate and one of the film.", "interface_dipole_eV": "How far joining raises the film's levels against the substrate's, from where a common vacuum level puts them."}, "search": ["the learned potential PET-MAD, with D3's dispersion, relaxed 32 placings, and has a work of separation of 0.43 J/m² for this one", "AsS₂ ends, before relaxing and in one cell of its face, in As, S₂ at 1.5 Å, S₂ at 1.9 Å, AsS₂ at 2.3 Å", "AgGaS₂ ends, before relaxing and in one cell of its face, in AgGaS, S at 0.3 Å, AgGaS at 2.1 Å, S at 2.3 Å"], "other_endings": [], "bonding": "shortest distance across 2.27 Å (Ga–S, the film's atom first); contacts within 1.17 times their covalent radii and 0.7 Å of both atoms' shortest: Ga–S 1.3 per nm² at 2.27 Å, S–As 1.3 per nm² at 2.30 Å, Ag–S 1.3 per nm² at 2.49 Å, Ag–As 1.3 per nm² at 2.65 Å", "structure": {"cell_A": [[7.942, 0.0, 0.0], [0.0, 9.996, 0.0], [0.0, 0.0, 64.0]], "symbols": "As S S S S S As S As S S As As S S As S As S S S S S As As S S S S S As S As S S As As S S As S As S S S S S As As S S S S S As S As S S As As S S As S As S S S S S As As S S S S S As S As S S As As S S As S As S S S S S As S Ag Ga S S Ag Ga S S Ag Ga S S Ag Ga S S Ag Ga S S Ag Ga S S Ag Ga S S Ag Ga S S Ag Ga S S Ag Ga S S Ag Ga S S Ag Ga S S Ag Ga S S Ag Ga S S Ag Ga S S Ag Ga S S Ag Ga S S Ag Ga S S Ag Ga S S Ag Ga S S Ag Ga S S Ag Ga S", "substrate_atoms": 96, "positions_from_the_learned_potential_A": [[3.02, 2.95, 6.63], [4.97, 2.15, 7.6], [1.28, 2.42, 8.05], [3.28, 5.03, 7.44], [6.81, 5.02, 7.78], [4.74, 0.19, 8.1], [6.96, 7.23, 8.28], [1.32, 0.41, 8.4], [4.92, 4.83, 9.08], [5.08, 7.08, 9.54], [0.79, 7.19, 9.73], [3.14, 0.03, 9.8], [0.93, 5.04, 10.34], [3.22, 2.14, 10.55], [6.78, 2.11, 10.56], [7.02, 9.88, 10.9], [2.78, 5.27, 11.7], [4.99, 2.12, 12.04], [7.2, 4.97, 11.97], [5.2, 9.89, 12.32], [0.87, 9.88, 12.33], [2.76, 7.08, 12.64], [7.15, 6.78, 12.87], [0.97, 2.05, 12.91], [1.08, 7.04, 14.24], [2.84, 1.79, 14.28], [7.23, 2.08, 14.52], [1.18, 4.88, 14.83], [4.8, 4.89, 14.83], [2.79, 9.94, 15.15], [5.02, 7.11, 15.17], [7.18, 0.23, 15.37], [2.98, 4.86, 16.27], [3.21, 7.08, 16.65], [6.79, 7.11, 16.66], [1.08, 9.95, 16.76], [6.91, 4.95, 17.25], [1.2, 2.11, 17.35], [4.78, 2.08, 17.36], [5.02, 9.86, 17.75], [0.81, 5.23, 18.64], [2.98, 2.12, 18.84], [5.21, 4.94, 18.86], [3.2, 9.89, 19.18], [6.82, 9.88, 19.18], [0.76, 7.08, 19.49], [5.16, 6.78, 19.73], [6.92, 2.05, 19.77], [7.02, 7.04, 21.1], [0.84, 1.79, 21.14], [5.23, 2.08, 21.38], [7.12, 4.88, 21.68], [2.8, 4.89, 21.69], [0.79, 9.94, 22.0], [3.02, 7.11, 22.03], [5.18, 0.23, 22.23], [0.98, 4.86, 23.12], [1.22, 7.08, 23.51], [4.79, 7.11, 23.52], [7.03, 9.95, 23.62], [4.91, 4.95, 24.11], [7.15, 2.11, 24.2], [2.78, 2.08, 24.22], [3.02, 9.86, 24.6], [6.76, 5.23, 25.5], [0.98, 2.12, 25.69], [3.21, 4.94, 25.72], [1.2, 9.89, 26.03], [4.82, 9.88, 26.04], [6.71, 7.08, 26.35], [3.16, 6.78, 26.59], [4.92, 2.05, 26.63], [5.02, 7.04, 27.96], [6.78, 1.79, 28.0], [3.23, 2.08, 28.23], [5.11, 4.89, 28.53], [0.75, 4.87, 28.51], [6.76, 9.95, 28.87], [0.94, 7.11, 28.78], [3.27, 0.28, 29.2], [6.92, 4.87, 29.96], [7.14, 7.1, 30.3], [2.65, 7.17, 30.3], [5.14, 0.02, 30.52], [2.89, 5.03, 30.87], [5.33, 2.13, 31.23], [0.97, 1.76, 31.29], [1.58, 0.05, 32.69], [4.55, 5.57, 32.39], [7.14, 2.28, 32.64], [1.17, 4.73, 32.42], [7.3, 0.16, 33.49], [2.96, 1.2, 34.07], [4.14, 7.41, 33.17], [0.71, 6.47, 33.39], [2.54, 6.67, 34.69], [5.03, 3.59, 57.37], [7.03, 4.47, 56.3], [3.35, 4.35, 56.27], [1.36, 3.39, 56.63], [7.21, 1.01, 54.77], [1.17, 7.51, 55.07], [1.16, 2.27, 54.68], [7.08, 6.11, 54.43], [1.07, 3.51, 52.76], [3.23, 4.79, 52.52], [7.16, 4.8, 52.58], [5.34, 3.45, 52.5], [7.29, 6.03, 50.68], [1.2, 2.36, 50.52], [1.2, 7.32, 50.52], [7.02, 1.04, 50.35], [5.03, 3.53, 48.6], [7.15, 4.86, 48.43], [3.18, 4.82, 48.43], [1.33, 3.53, 48.27], [7.29, 1.03, 46.51], [1.2, 7.36, 46.35], [1.2, 2.32, 46.35], [7.02, 6.03, 46.18], [1.06, 3.53, 44.43], [3.18, 4.86, 44.26], [7.15, 4.82, 44.27], [5.3, 3.53, 44.1], [7.29, 6.03, 42.35], [1.2, 2.36, 42.18], [1.2, 7.32, 42.18], [7.02, 1.04, 42.02], [5.01, 3.46, 40.2], [7.08, 4.89, 40.09], [3.18, 4.79, 40.12], [1.29, 3.56, 39.94], [7.28, 1.06, 38.18], [1.24, 7.44, 38.05], [1.23, 2.34, 38.02], [7.01, 6.14, 37.86], [0.94, 3.42, 36.06], [3.2, 4.55, 36.12], [6.94, 4.44, 36.42], [5.3, 3.51, 35.37], [1.06, 8.58, 57.37], [3.06, 9.47, 56.3], [7.32, 9.35, 56.27], [5.33, 8.39, 56.63], [3.24, 6.01, 54.77], [5.14, 2.51, 55.07], [5.13, 7.27, 54.68], [3.1, 1.12, 54.43], [5.04, 8.51, 52.76], [7.2, 9.79, 52.52], [3.19, 9.79, 52.58], [1.37, 8.45, 52.5], [3.32, 1.03, 50.68], [5.17, 7.36, 50.52], [5.17, 2.32, 50.52], [3.05, 6.03, 50.35], [1.06, 8.53, 48.6], [3.18, 9.86, 48.43], [7.15, 9.82, 48.43], [5.3, 8.53, 48.27], [3.32, 6.03, 46.51], [5.17, 2.36, 46.35], [5.17, 7.32, 46.35], [3.05, 1.04, 46.18], [5.03, 8.53, 44.43], [7.15, 9.86, 44.26], [3.18, 9.82, 44.27], [1.33, 8.53, 44.1], [3.32, 1.03, 42.35], [5.17, 7.36, 42.18], [5.17, 2.32, 42.18], [3.05, 6.03, 42.02], [1.04, 8.56, 40.28], [3.15, 9.9, 40.07], [7.12, 9.83, 40.1], [5.27, 8.55, 39.97], [3.31, 6.01, 38.23], [5.19, 2.55, 37.71], [5.1, 7.39, 38.02], [3.09, 1.08, 37.86], [5.0, 8.56, 36.11], [7.09, 0.0, 35.95], [3.16, 9.89, 35.91], [1.43, 8.4, 35.72]], "relaxed_positions_A": [[3.02, 2.95, 6.63], [4.97, 2.15, 7.6], [1.28, 2.42, 8.05], [3.28, 5.03, 7.44], [6.81, 5.02, 7.78], [4.74, 0.19, 8.1], [6.96, 7.23, 8.28], [1.32, 0.41, 8.4], [4.92, 4.83, 9.08], [5.08, 7.08, 9.54], [0.79, 7.19, 9.73], [3.14, 0.03, 9.8], [0.93, 5.04, 10.34], [3.22, 2.14, 10.55], [6.78, 2.11, 10.56], [7.02, 9.88, 10.9], [2.78, 5.27, 11.7], [4.99, 2.12, 12.04], [7.2, 4.97, 11.97], [5.2, 9.89, 12.32], [0.87, 9.88, 12.33], [2.76, 7.08, 12.64], [7.15, 6.78, 12.87], [0.97, 2.05, 12.91], [1.08, 7.04, 14.24], [2.84, 1.79, 14.28], [7.23, 2.08, 14.52], [1.18, 4.88, 14.83], [4.8, 4.89, 14.83], [2.79, 9.94, 15.15], [5.02, 7.11, 15.17], [7.18, 0.23, 15.37], [2.98, 4.86, 16.27], [3.21, 7.08, 16.65], [6.79, 7.11, 16.66], [1.08, 9.95, 16.76], [6.91, 4.95, 17.25], [1.2, 2.11, 17.35], [4.78, 2.08, 17.36], [5.02, 9.86, 17.75], [0.81, 5.23, 18.64], [2.98, 2.12, 18.84], [5.21, 4.94, 18.86], [3.2, 9.89, 19.18], [6.82, 9.88, 19.18], [0.76, 7.08, 19.49], [5.16, 6.78, 19.73], [6.92, 2.05, 19.77], [7.02, 7.04, 21.1], [0.84, 1.79, 21.14], [5.23, 2.08, 21.38], [7.12, 4.88, 21.68], [2.8, 4.89, 21.69], [0.79, 9.94, 22.0], [3.02, 7.11, 22.03], [5.18, 0.23, 22.23], [0.98, 4.86, 23.12], [1.22, 7.08, 23.51], [4.79, 7.11, 23.52], [7.03, 9.95, 23.62], [4.91, 4.95, 24.11], [7.15, 2.11, 24.2], [2.78, 2.08, 24.22], [3.02, 9.86, 24.6], [6.76, 5.23, 25.5], [0.98, 2.12, 25.69], [3.21, 4.94, 25.72], [1.2, 9.89, 26.03], [4.82, 9.88, 26.04], [6.71, 7.08, 26.35], [3.16, 6.78, 26.59], [4.92, 2.05, 26.63], [5.02, 7.04, 27.96], [6.78, 1.79, 28.0], [3.23, 2.08, 28.23], [5.09, 4.88, 28.53], [0.75, 4.87, 28.51], [6.77, 9.94, 28.87], [0.95, 7.12, 28.77], [3.26, 0.27, 29.2], [6.89, 4.87, 29.95], [7.12, 7.09, 30.29], [2.65, 7.17, 30.3], [5.14, -0.0, 30.5], [2.87, 5.02, 30.89], [5.3, 2.12, 31.22], [0.98, 1.77, 31.27], [1.58, 0.07, 32.69], [4.52, 5.58, 32.43], [7.12, 2.26, 32.61], [1.14, 4.72, 32.42], [7.29, 0.15, 33.48], [2.94, 1.23, 34.08], [4.14, 7.46, 33.16], [0.72, 6.49, 33.37], [2.56, 6.68, 34.68], [5.04, 3.58, 57.36], [7.04, 4.47, 56.29], [3.36, 4.34, 56.27], [1.37, 3.39, 56.63], [7.22, 1.01, 54.76], [1.18, 7.51, 55.06], [1.17, 2.26, 54.67], [7.09, 6.11, 54.42], [1.08, 3.51, 52.76], [3.24, 4.79, 52.52], [7.18, 4.79, 52.58], [5.35, 3.45, 52.5], [7.3, 6.02, 50.68], [1.21, 2.35, 50.51], [1.21, 7.31, 50.51], [7.03, 1.03, 50.35], [5.04, 3.53, 48.59], [7.17, 4.86, 48.42], [3.19, 4.81, 48.43], [1.34, 3.53, 48.26], [7.3, 1.03, 46.51], [1.21, 7.35, 46.34], [1.21, 2.32, 46.34], [7.03, 6.03, 46.18], [1.07, 3.53, 44.43], [3.19, 4.86, 44.26], [7.17, 4.81, 44.26], [5.32, 3.53, 44.1], [7.3, 6.02, 42.34], [1.21, 2.35, 42.18], [1.21, 7.31, 42.18], [7.03, 1.03, 42.01], [5.01, 3.45, 40.2], [7.08, 4.89, 40.08], [3.19, 4.79, 40.12], [1.3, 3.56, 39.93], [7.3, 1.07, 38.19], [1.28, 7.44, 38.03], [1.24, 2.35, 38.01], [7.02, 6.14, 37.85], [0.96, 3.43, 36.03], [3.22, 4.54, 36.1], [6.95, 4.45, 36.41], [5.32, 3.49, 35.36], [1.07, 8.58, 57.36], [3.07, 9.47, 56.29], [7.33, 9.34, 56.27], [5.34, 8.38, 56.63], [3.25, 6.01, 54.76], [5.15, 2.51, 55.06], [5.14, 7.26, 54.67], [3.12, 1.11, 54.42], [5.05, 8.51, 52.76], [7.21, 9.79, 52.52], [3.2, 9.79, 52.58], [1.38, 8.45, 52.5], [3.33, 1.03, 50.68], [5.19, 7.35, 50.51], [5.18, 2.32, 50.51], [3.06, 6.03, 50.35], [1.07, 8.53, 48.59], [3.19, 9.85, 48.42], [7.17, 9.81, 48.43], [5.32, 8.53, 48.26], [3.33, 6.02, 46.51], [5.19, 2.35, 46.34], [5.18, 7.31, 46.34], [3.06, 1.03, 46.18], [5.04, 8.53, 44.43], [7.17, 9.85, 44.26], [3.19, 9.81, 44.26], [1.34, 8.53, 44.1], [3.33, 1.03, 42.34], [5.19, 7.35, 42.18], [5.18, 2.32, 42.18], [3.06, 6.03, 42.01], [1.04, 8.54, 40.27], [3.15, 9.89, 40.07], [7.13, 9.83, 40.09], [5.28, 8.55, 39.96], [3.33, 6.0, 38.21], [5.2, 2.54, 37.7], [5.11, 7.39, 38.02], [3.1, 1.09, 37.85], [5.01, 8.56, 36.1], [7.09, 0.03, 35.95], [3.17, 9.9, 35.9], [1.44, 8.41, 35.69]], "largest_force_eV_per_A": 0.038}, "notes_on_the_results": {"warnings": ["The joined cell has rearranged, moving an atom of S in AsS₂ by 1.8 Å, and another search could end elsewhere."]}, "run_times": ["structure search with the learned potential PET-MAD and D3 (184 atoms): 528 s on 16 vCPUs (AMD EPYC).", "r²SCAN+rVV10 potentials and edges of a bulk crystal in our DFT code, 2 runs (8 to 24 atoms): 6 to 21 s each on 16 vCPUs (AMD EPYC, Intel Xeon).", "HSE06 band edges of a bulk crystal in our DFT code, 2 runs (8 to 24 atoms): 11 to 20 s each on 16 vCPUs (AMD EPYC).", "r²SCAN+rVV10 relaxation of a slab in our DFT code, 3 runs (88 to 184 atoms): 89 to 422 s each on 16 vCPUs (AMD EPYC, Intel Xeon).", "r²SCAN+rVV10 single point of a slab in our DFT code, 3 runs (88 to 184 atoms): 74 to 572 s each on 16 vCPUs (AMD EPYC, Intel Xeon)."]}